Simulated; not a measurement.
{"film": "amorphous In–Ga–Zn oxide (In:Ga:Zn = 1:1:2)", "defect": "one H in an oxygen vacancy", "series": "Single H atoms in oxygen vacancies in amorphous In–Ga–Zn oxide (In:Ga:Zn = 1:1:2), from site to site", "method": "Plane-wave PAW DFT in our DFT code, at the one k-point (¼, ¼, ¼) and at the film's own fixed lattice. r²SCAN found the structures, with the middle of a smooth cutoff at 330 eV in the searches and then at 540 eV. HSE06, DD-PBE0 and HISS are single points at those structures, at 510 eV. DD-PBE0 has 1/ε∞ = 0.28 of exact exchange, by the film's calculated ε∞, and HISS is a double range-separated hybrid. An even number of electrons was relaxed without spin, and then tested for a lower magnetic state in r²SCAN, but in the hybrids only at saddles with a narrow gap. \"HSE06, relaxed\" is no single point, but has each structure converged again in HSE06. At each charge DFT relaxed starting structures about the site, and for a full shell that stayed there a learned potential proposed more. The lowest form at the site was taken, which needn't be the lowest in the cell. Where hops were searched, it then settled, step by step, into any lower minimum that it reaches with its electrons kept, either over less than 0.2 eV or, if that minimum is no hop away, by a way no higher than its lowest hop. Values are for the settled form unless they say otherwise. Only forms with the H on metal were searched, and a hydroxyl beside trapped electrons may lie lower. Further electrons count as the defect's if a metal within 4.2 Å of the H has a good share of them, so their trap may be a new bond beside it. Some starts at −1 moved metals or an O by 1 to 3 Å to make room for one, and how fast such a form arises is unknown. The learned potential followed up only the first round of those starts, and only where that gave a new or lower form. A hop moves an O or H by over 1.5 Å to another site, or changes what an H is bonded to. It keeps any trapped electrons at every minimum and saddle on its way, and in r²SCAN has a barrier back of at least 0.15 eV. Its barrier is r²SCAN's highest saddle over the start, with no zero-point energy or correction for images. Where it has several, those within 0.1 eV of that one were tested too, and some lower ones, as where its prefactor is large. Its rate adds the waiting time over any of them that lengthens the wait by a quarter or more in some method. An untested one may still be the slowest. A rate is along that one way, and counts no time in any minimum but the start. A hop's end may fall further. A single hop may be undone, so these aren't the activation energies of diffusion. Climbing-image nudged elastic bands (NEBs) ran towards the likeliest neighbouring minima. A saddle was sought at each hump, and any that converged was relaxed down both sides, until saddles, or NEBs with no hump, joined the two ends, or a few rounds had run. The lowest hops found are given, with each sort of end in turn. Rates are from harmonic transition-state theory with quantum modes and no thermal expansion, times Skodje and Truhlar's tunnelling factor for a parabolic barrier. A prefactor is one saddle's rate divided by exp(−barrier/kT), so it includes the zero-point energy, which the barrier leaves out. Every method's rate has r²SCAN's prefactor, in which any other mode within 15 cm⁻¹ of zero counts as 15. The modes are the whole cell's, at the lower cutoff. Structures and charges are r²SCAN's. In, Ga and Zn count as bonded to O within 2.65, 2.35 and 2.5 Å, and to H within 2.45, 2.2 and 2.25. A bond to O is broken or made if it passes that by 0.15 Å on both sides. Coordinates are in Å from the O, the vacant site, the H or the middle of two H.", "film's_making": "The film is modelled by 8 cubic, periodic and stoichiometric cells of 162 atoms, with no surface and no hydrogen of their own. A learned potential cooled each from a melt, at 30 K/ps from 1,900 to 700 K, at no pressure. Most compositions were cooled more slowly, but those like this one then tend to crystallise. r²SCAN relaxed the cells to zero pressure, though a cube keeps a shear stress of about 1 GPa, and aged them: it put a vacancy (neutral, and +2) or a proton at each O, or a hydride beside each metal atom, relaxed, undid that and relaxed again, and kept any form that was over 0.04 eV lower with no O–O or metal–metal bond. A wider search can still find lower ones. A sputtered or ALD film isn't made so, and its structure may differ.", "known_errors": "At 34 sites r²SCAN's search was repeated with twice the effort and another seed. Of their 50 lowest barriers, 37 stayed within 0.05 eV. The rest moved by a median of 24%, and three several-fold, mostly as the defect began in another form. At the full cutoff and with opposite finite differences, 12 hops' r²SCAN prefactors moved by 0.08 of a decade (root mean square; 20%), but the harmonic approximation itself wasn't tested. Converged again in cells eight times as large, in r²SCAN at the lower cutoff, 61 barriers moved by 0.10 eV (root mean square; 12% of their mean), and most where the defect rearranges the film widely. Nine more had saddles whose filled level lay over r²SCAN's conduction edge or within 0.3 eV of it, and at least four of those ionised. Even with their electrons kept at the defect, the nine fell by 25% on average (17% in HSE06 at those structures), and two by over 75%. At the same structures, 31 r²SCAN barriers differed in VASP by 0.05 eV (root mean square; 6%). Against the RPA at the same structures, 36 barriers of defects with H were on average 12% lower in r²SCAN, and 7 to 8% in HSE06 and DD-PBE0, while HISS's scattered by 12%. For 24 of bare vacancies, the root mean square difference was 5% in HSE06 and DD-PBE0, 10% in r²SCAN and 14% in HISS.", "lab_check": "We found no measured barrier or rate that is known to be this defect's, so these values are unchecked. Models of films' anneals and transistors' drift that were built on like calculations have missed their tests against measurements.", "cell": {"atoms": "In18 Ga18 Zn36 O90", "side_Å": 12.8, "film's_density_g/cm³": 5.67}, "site": "cell 6, site 156 (Ga2Zn), an O that was chosen at random, apart from its cell's others", "charges": [{"charge": "+1", "start": {"vacant_O_site_in_the_perfect_film": {"its_metals_(and_how_many_O_each_has)": "Ga at 1.84 Å (4 O), Ga at 1.88 Å (4 O), Zn at 1.97 Å (4 O)", "Bader_charge_e": -1.29, "electron's_potential_energy_over_the_mean_at_O_eV": 0.06}, "hydrogen_is": "H on metal", "hydrogen": [{"nearest_O_Å": 2.6, "its_metals": "Ga at 1.70 Å (3 O), Ga at 1.76 Å (3 O)", "Bader_charge_e": -0.46}]}, "search": "48 relaxations at neighbouring places, 40 NEBs and 49 saddles", "ionising": "It can give electrons to the conduction band, as it becomes a hydroxyl. In r²SCAN the lowest such way found has its top 2.15 eV over the start. That is only an upper bound, and has no rate, since the band lies well over its true edge at this k-point.", "hops": [{"hop": "from H on metal to a hydroxyl", "saddles_on_the_way": 2, "H_moves_Å": [1.75], "film's_change": {"furthest_move": "Zn by 1.94 Å", "move_over_0.5_Å": "2 Zn and 1 O", "bonds_broken": "3 Zn–O", "bonds_made": "2 Zn–O"}, "saddle": {"its_unstable_mode_moves_most": "H", "hydrogen": [{"nearest_O_Å": 1.429, "next_O_Å": 2.56, "between_those_O_Å": 2.77, "nearest_O's_metals": "Ga at 1.84 Å (4 O), Ga at 1.85 Å (4 O)", "its_metals": "Ga at 1.80 Å (3 O), Ga at 2.08 Å (3 O)", "Bader_charge_e": -0.09}], "atoms_within_3.5_Å_of_the_moving_H_xyz": "H 0.00 0.00 0.00; O -0.98 0.95 -0.41; Ga 1.62 0.14 0.77; Ga -0.56 -1.87 0.72; Ga -2.20 -0.13 -1.28; O 1.41 2.11 0.38; O -1.83 -1.83 -0.62; Ga -0.43 2.67 -0.03; Zn 0.39 0.24 -2.80; O 1.26 -0.14 2.60; O -1.51 -1.33 2.17; O -1.40 -0.21 -2.94; O 3.35 -0.30 0.26; O 1.07 1.97 -2.59; Zn -0.57 -0.22 3.39", "imaginary_wavenumber_cm⁻¹": 1192}, "end": {"hydrogen_is": "a hydroxyl", "hydrogen": [{"nearest_O_Å": 0.982, "next_O_Å": 2.45, "between_those_O_Å": 2.81, "nearest_O's_metals": "Ga at 1.90 Å (4 O), Ga at 1.93 Å (4 O)", "Bader_charge_e": 0.53}], "trapped_electrons": {"of_the_highest_filled_level": "Ga with 3 O has 18% (and gains 0.80 e), Ga with 3 O has 11% (and gains 0.42 e)", "closest_of_those_metals": "Ga–Ga at 2.67 Å, against 3.15 in the perfect film"}}, "end_over_the_start_eV": {"r²SCAN": 0.4, "HSE06": 0.35, "DD-PBE0": 0.37, "HISS": 0.51, "HSE06, relaxed": 0.35}, "barrier_eV": {"r²SCAN": 1.12, "HSE06": 1.15, "DD-PBE0": 1.19, "HISS": 1.34, "HSE06, relaxed": 1.15}, "barrier's_range_across_methods": {"eV": 0.22, "percent_of_their_mean": 19}, "zero-point_change_eV": -0.08, "rates": {"100 °C": {"prefactor_THz": 530.0, "log10_of_the_rate_per_second": {"r²SCAN": -0.4, "HSE06": -0.8, "DD-PBE0": -1.4, "HISS": -3.4, "HSE06, relaxed": -0.8}, "range_in_decades": 3.0, "H's_rate_over_D's": 3.4}, "250 °C": {"prefactor_THz": 200.0, "log10_of_the_rate_per_second": {"r²SCAN": 3.5, "HSE06": 3.2, "DD-PBE0": 2.8, "HISS": 1.4, "HSE06, relaxed": 3.2}, "range_in_decades": 2.1, "H's_rate_over_D's": 2.1}, "400 °C": {"prefactor_THz": 140.0, "log10_of_the_rate_per_second": {"r²SCAN": 5.7, "HSE06": 5.5, "DD-PBE0": 5.2, "HISS": 4.1, "HSE06, relaxed": 5.5}, "range_in_decades": 1.7, "H's_rate_over_D's": 1.8}}}, {"hop": "H moves among the metals", "saddles_on_the_way": 2, "H_moves_Å": [3.73], "film's_change": {"furthest_move": "Ga by 0.89 Å", "move_over_0.5_Å": "2 Ga and 2 O", "bonds_broken": "1 Zn–O", "bonds_made": "3 Ga–O"}, "saddle": {"its_unstable_mode_moves_most": "H", "hydrogen": [{"nearest_O_Å": 2.162, "its_metals": "Ga at 1.52 Å (3 O)", "Bader_charge_e": -0.29}], "atoms_within_3.5_Å_of_the_moving_H_xyz": "H 0.00 0.00 0.00; Ga 1.04 -0.89 0.66; O 0.20 2.08 -0.57; O -2.35 0.45 -1.19; O -0.04 -1.90 1.90; Ga -1.69 2.07 -0.65; O 2.51 -1.31 -0.38; Zn 1.09 2.55 1.07; Ga 1.34 1.65 -2.15; O 2.31 -0.77 2.20; O -0.12 0.99 -3.33", "imaginary_wavenumber_cm⁻¹": 64}, "end": {"hydrogen_is": "H on metal", "hydrogen": [{"nearest_O_Å": 2.479, "its_metals": "Zn at 1.61 Å (3 O), Ga at 1.78 Å (4 O)", "Bader_charge_e": -0.42}]}, "end_over_the_start_eV": {"r²SCAN": 0.58, "HSE06": 0.65, "DD-PBE0": 0.68, "HISS": 0.84, "HSE06, relaxed": 0.65}, "barrier_eV": {"r²SCAN": 1.17, "HSE06": 1.25, "DD-PBE0": 1.27, "HISS": 1.39, "HSE06, relaxed": 1.25}, "barrier's_range_across_methods": {"eV": 0.22, "percent_of_their_mean": 18}, "zero-point_change_eV": -0.01, "rates": {"100 °C": {"prefactor_THz": 5.9, "log10_of_the_rate_per_second": {"r²SCAN": -3.0, "HSE06": -4.1, "DD-PBE0": -4.4, "HISS": -6.0, "HSE06, relaxed": -4.1}, "range_in_decades": 3.0, "H's_rate_over_D's": 1.0}, "250 °C": {"prefactor_THz": 6.4, "log10_of_the_rate_per_second": {"r²SCAN": 1.5, "HSE06": 0.8, "DD-PBE0": 0.6, "HISS": -0.6, "HSE06, relaxed": 0.8}, "range_in_decades": 2.1, "H's_rate_over_D's": 1.0}, "400 °C": {"prefactor_THz": 6.8, "log10_of_the_rate_per_second": {"r²SCAN": 4.1, "HSE06": 3.5, "DD-PBE0": 3.3, "HISS": 2.4, "HSE06, relaxed": 3.5}, "range_in_decades": 1.7, "H's_rate_over_D's": 1.0}}}, {"hop": "from H on metal to a hydroxyl", "saddles_on_the_way": 2, "H_moves_Å": [2.7], "film's_change": {"furthest_move": "Ga by 0.89 Å", "move_over_0.5_Å": "2 Ga and 3 O", "bonds_broken": "1 Ga–O", "bonds_made": "1 In–O and 1 Ga–O"}, "saddle": {"its_unstable_mode_moves_most": "H", "hydrogen": [{"nearest_O_Å": 1.507, "its_metals": "Ga at 1.65 Å (3 O)", "Bader_charge_e": 0.01}], "atoms_within_3.5_Å_of_the_moving_H_xyz": "H 0.00 0.00 0.00; O 1.48 -0.19 -0.19; Ga -1.37 0.43 0.80; Zn 1.65 -1.98 -0.93; O -1.56 -0.52 2.48; O -1.53 2.26 1.22; Ga 0.22 2.46 -1.80; In 2.59 -0.66 1.49; O 1.50 2.66 -0.43; O 0.34 -3.06 0.03; O 1.28 0.04 2.92; In 2.92 1.28 -1.14; O -3.29 0.94 -0.19; O 1.45 1.41 -2.78; O -1.33 1.77 -2.65", "imaginary_wavenumber_cm⁻¹": 746}, "end": {"hydrogen_is": "a hydroxyl", "hydrogen": [{"nearest_O_Å": 0.99, "next_O_Å": 2.77, "between_those_O_Å": 2.85, "nearest_O's_metals": "Zn at 1.99 Å (4 O), In at 2.12 Å (5 O), In at 2.36 Å (6 O)", "Bader_charge_e": 0.52}], "trapped_electrons": {"of_the_highest_filled_level": "Ga with 2 O has 35% (and gains 1.02 e)"}}, "end_over_the_start_eV": {"r²SCAN": 0.72, "HSE06": 0.78, "DD-PBE0": 0.84, "HISS": 1.07, "HSE06, relaxed": 0.76}, "barrier_eV": {"r²SCAN": 1.39, "HSE06": 1.53, "DD-PBE0": 1.6, "HISS": 1.88, "HSE06, relaxed": 1.52}, "barrier's_range_across_methods": {"eV": 0.49, "percent_of_their_mean": 31}, "zero-point_change_eV": -0.11, "rates": {"100 °C": {"prefactor_THz": 1700.0, "log10_of_the_rate_per_second": {"r²SCAN": -3.5, "HSE06": -5.5, "DD-PBE0": -6.4, "HISS": -10.1, "HSE06, relaxed": -5.4}, "range_in_decades": 6.6, "H's_rate_over_D's": 2.2}, "250 °C": {"prefactor_THz": 820.0, "log10_of_the_rate_per_second": {"r²SCAN": 1.6, "HSE06": 0.2, "DD-PBE0": -0.5, "HISS": -3.2, "HSE06, relaxed": 0.2}, "range_in_decades": 4.7, "H's_rate_over_D's": 1.7}, "400 °C": {"prefactor_THz": 600.0, "log10_of_the_rate_per_second": {"r²SCAN": 4.4, "HSE06": 3.3, "DD-PBE0": 2.8, "HISS": 0.7, "HSE06, relaxed": 3.4}, "range_in_decades": 3.7, "H's_rate_over_D's": 1.5}}}]}], "note_on_the_runs": "A run of rough relaxations has up to four, with the time of all and the steps of the longest.", "run_times": ["rough r²SCAN relaxations of a search, in our DFT code, 14 runs (162 atoms): 307 to 623 s each on 8 vCPUs (AMD EPYC, Intel Xeon).", "rough r²SCAN bands, with their saddles and descents, in our DFT code, 40 runs (162 atoms): 124 to 2,071 s each on 8 vCPUs (AMD EPYC, Intel Xeon).", "r²SCAN saddle search and single point, in our DFT code, 4 runs (162 atoms): 278 to 509 s each on 8 vCPUs (AMD EPYC).", "single points in HSE06, DD-PBE0, HISS, with the search for lower states, in our DFT code, 6 runs (162 atoms): 36 to 53 s each on one H200.", "HSE06 saddle search and single point, in our DFT code, 3 runs (162 atoms): 28 to 38 s each on one H200.", "r²SCAN relaxation and single point, in our DFT code, 3 runs (162 atoms): 205 to 337 s each on 8 vCPUs (AMD EPYC).", "HSE06 relaxation and single point, in our DFT code, 3 runs (162 atoms): 25 to 30 s each on one H200.", "the whole cell's rough r²SCAN force constants, by finite differences, in our DFT code, 4 runs (162 atoms): 180 to 193 s each on one H200."]}